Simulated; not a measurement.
{"reaction": "HfF4 + HBr → HfBrF3 + HF", "what": "Protolysis in the gas: the Br of HBr takes the place of F on Hf, and that leaves with its H.", "about": "One reaction of two uncharged molecules in the gas. The first is a precursor for atomic layer or chemical vapour deposition, a fragment of one or the product of its earlier exchanges, and the other a co-reactant, etchant, by-product or radical that it may meet. Such reactions run where doses overlap, and are only analogues of those on a surface. The reaction was listed by rule, so the same pair may react faster in another way, and its molecules may never have been made. Each is taken as a monomer, though some, such as BH3 and many of Al's, dimerise. Formulas show which atoms are joined, and no multiple bonds.", "method": {"program": "PySCF 2.15.1, in Gaussian basis sets with density fitting. Elements beyond Kr have scalar-relativistic core potentials, and lighter ones no relativity.", "search": "The learned potential OrbMol-v2 searched each molecule's shapes, conformers and spins. It sought the path from random guesses with the bonds half made, and by drawing the free molecules together, and followed each saddle down on both sides. Isomers of one complex are taken to interconvert freely.", "structures": "The lowest few forms of each molecule and the lowest path's saddles were relaxed in ωB97X-D3(BJ), in def2-TZVP with def2-SVP on C and H. So were that path's intermediates, and the reactants' complex and the deepest one where the potential binds them by over 34 kJ/mol, in one whole spin. That functional also gave the harmonic vibrations (by finite differences), the dipoles, the Mayer bond orders and the Hirshfeld charges, whose free atoms are spherical, spin-restricted Hartree–Fock ones.", "energies": "Single points on those structures in def2-TZVPD, with no counterpoise correction. ωB97M-V is the main method, and each molecule has the spin that is lowest in it. Open shells are unrestricted, and so is a singlet saddle, pair's complex or molecule with a partly filled d shell, where ωB97X-D3(BJ) finds that lower. Those states were tested for stability only in that functional, from which the others start. The d⁰ molecules of Cr, Ru and Os were tested too, unless a doubt says otherwise, but are taken as open shells only where all four functionals prefer that by 8 kJ/mol or more, since exact exchange favours it. Other singlet molecules are restricted and untested. r²SCAN has no exact exchange, and usually puts barriers too low. Spin–orbit coupling is left out, but for the levels of free O, OH and halogen atoms, which are from separate first-order PBE0 runs in our DFT code.", "CCSD(T)": "On restricted Hartree–Fock orbitals with a frozen core, in def2-TZVPP, plus MP2's change on going to def2-QZVPP. It isn't extrapolated to a complete basis. Transition metals' outer s and p shells, and the d shells of Ga to Br and In to I, are correlated in these valence bases with no counterpoise correction, which overbinds their saddles and complexes (by up to 26 kJ/mol, or 39%, in a few tests in MP2).", "thermal_terms": "Ideal gases at 1 bar, of rigid rotors with unscaled harmonic vibrations, each in one conformer. The entropy of modes under about 100 cm⁻¹ is damped by Grimme's formula. All the methods share these terms.", "rates": "Transition-state theory from the free reactants over each saddle, with Eckart's tunnelling. That is in series with their meeting, as hard spheres 5 Å across, and with the products' parting, by detailed balance with such a meeting (or for a single product, with its falling apart at kT/h). They're forward rates, in the limit of high pressure, with any complex in a steady state. An error of 10 kJ/mol changes one eightfold at 300 °C. The shared entropies' error can be tenfold too, and isn't in the spread."}, "known_errors": ["Against measurements on small molecules, ωB97M-V missed three of our five marks. Its reaction enthalpies are off by 7 kJ/mol on average (8%) in 27 cases with no transition metal, which passed, and by 20 (24%) in 14 with one, which missed. Its 16 rates of abstraction are off threefold on average, which passed. Its 12 other rates are off twentyfold, and their changes between like cases by 106%, which missed. The worst are its only two of transition metals: Ti(NMe2)4 with NH3 is ten million times too slow, for no known reason, and Fe(CO)4 with H2, which changes spin, 20,000 times too fast. Its 20 activation energies are off by 7 kJ/mol (42%), which missed. In that order CCSD(T), which lacks that Ti case, is off by 6%, 16%, elevenfold, eightfold and 21%. Four more cases have no calculated rate. Nearly all the rates are of silanes and germanes, and none is of Mo, W, Ru, Rh or Ir, nor of an exchange between centres, a silylation, an addition to an oxo or a transfer of O.", "In 47 random cases with a rate, most of them small, a separate search from other random starts gave one over ten times higher in 1 (2%), by 300,000 times, and over ten times lower in 2.", "DFT refines only the potential's lowest saddle for a stage, unless that fails. "], "molecules": {"HfF4": {"spin": "singlet", "reacting_bonds": ["Hf–F 1.90 Å, order 0.98"], "charges_e": ["Hf +1.07"], "dipole_D": 0.01, "symmetry_number": 12}, "HBr": {"spin": "singlet", "reacting_bonds": ["H–Br 1.42 Å, order 0.99"], "dipole_D": 0.95, "symmetry_number": 1}, "HfBrF3": {"spin": "singlet", "reacting_bonds": ["Hf–Br 2.48 Å, order 1.06"], "charges_e": ["Hf +0.93"], "dipole_D": 0.04, "symmetry_number": 3}, "HF": {"spin": "singlet", "reacting_bonds": ["H–F 0.93 Å, order 0.97"], "dipole_D": 1.9, "symmetry_number": 1}}, "reaction_enthalpy_at_298_K_kJ_mol": {"ωB97M-V": 25.6, "PW6B95-D3(BJ)": 22.5, "PBE0-D3(BJ)": 19.2, "r²SCAN-D4": 26.5, "CCSD(T)": 21.5, "range": "7.3 kJ/mol, 32% of their mean size", "signs": "agree"}, "of_which_zero_point_kJ_mol": 5.4, "reaction_entropy_at_298_K_J_mol_K": 8.1, "ωB97M-V_reaction_free_energy_at_1_bar_kJ_mol": {"100 °C": 22.7, "200 °C": 22.1, "300 °C": 21.6, "400 °C": 21.0}, "paths": [{"whole_spin": "singlet", "tries": 192, "path": "The lowest found. A lower one may exist.", "stages": [{"saddle_between": "the reactants' complex and the products' complex, by descents in DFT", "imaginary_mode_cm-1": "494i", "enthalpy_over_the_free_reactants_at_298_K_kJ_mol": {"ωB97M-V": 13.0, "PW6B95-D3(BJ)": 14.8, "PBE0-D3(BJ)": 6.6, "r²SCAN-D4": -0.3, "CCSD(T)": 11.7, "range": "15.1 kJ/mol, 163% of their mean size", "signs": "too near zero to tell"}, "of_which_zero_point_kJ_mol": 0.4, "entropy_at_298_K_J_mol_K": -130.7, "parting": ["Hf–F 2.09 Å, order 0.57", "H–Br 1.61 Å, order 0.60"], "forming": ["Hf–Br 2.80 Å, order 0.47", "H–F 1.26 Å, order 0.32"], "charge_on_the_first_reactants_atoms_e": -0.06, "structure_Å": "Hf 0.00 0.00 0.00; F 1.35 0.50 1.24; F -0.99 1.45 -1.13; F -0.78 -1.66 0.46; F 1.03 -0.48 -1.52; Br -1.97 1.38 1.43; H -1.68 1.72 -0.12"}], "lowest_complexes_found": [{"what": "the products' complex", "enthalpy_over_the_free_reactants_at_298_K_kJ_mol": {"ωB97M-V": -13.9, "PW6B95-D3(BJ)": -12.7, "PBE0-D3(BJ)": -15.4, "r²SCAN-D4": -15.2, "range": "2.7 kJ/mol, 19% of their mean size", "signs": "agree"}, "entropy_at_298_K_J_mol_K": -114.5, "parting": ["Hf–F 2.42 Å, order 0.22", "H–Br 2.41 Å, order 0.07"], "forming": ["Hf–Br 2.55 Å, order 0.88", "H–F 0.95 Å, order 0.88"], "charge_on_the_first_reactants_atoms_e": -0.03}]}], "rates": {"°C": [100, 200, 300, 400], "log10_rate_constant_cm3_per_molecule_and_s": {"ωB97M-V": [-15.1, -14.6, -14.2, -14.0], "PW6B95-D3(BJ)": [-15.4, -14.8, -14.4, -14.1], "PBE0-D3(BJ)": [-14.2, -13.9, -13.6, -13.5], "r²SCAN-D4": [-13.3, -13.1, -13.0, -12.9], "CCSD(T)": [-14.9, -14.4, -14.1, -13.9], "range": [2.1, 1.7, 1.4, 1.2]}, "ωB97M-V_log10_chance_per_collision": [-5.6, -5.1, -4.8, -4.5], "ωB97M-V_limited_at_300_°C_by": "a saddle", "ωB97M-V_tunnelling_factor_at_the_highest_saddle": [1.0, 1.0, 1.0, 1.0]}, "run_times": ["search over shapes, conformers and spins, with the learned potential OrbMol-v2, 4 runs (2 to 5 atoms): 12 to 22 s each on 4 vCPUs (AMD EPYC, Intel Xeon).", "ωB97X-D3(BJ) relaxations and vibrations, and single points in four functionals, in PySCF, 2 runs (5 atoms): 80 to 115 s each on 8 vCPUs (AMD EPYC).", "ωB97X-D3(BJ) relaxations and vibrations, and single points in four functionals, in PySCF, 2 runs (2 atoms): 10 s each on 4 vCPUs (AMD EPYC).", "search for a reaction's path, with the learned potential OrbMol-v2, 2 runs (7 atoms): 114 to 229 s each on 16 vCPUs (AMD EPYC).", "ωB97X-D3(BJ) saddle search and vibrations, and single points in four functionals, in PySCF (7 atoms): 969 s on 8 vCPUs (AMD EPYC).", "ωB97X-D3(BJ) relaxation of a complex, its vibrations, and single points in four functionals, in PySCF (7 atoms): 314 s on 8 vCPUs (AMD EPYC).", "CCSD(T) in a triple-zeta basis, and MP2 in that and a quadruple-zeta one, in PySCF (7 atoms): 868 s on 16 vCPUs (AMD EPYC).", "CCSD(T) in a triple-zeta basis, and MP2 in that and a quadruple-zeta one, in PySCF, 2 runs (5 atoms): 209 to 609 s each on 8 vCPUs (AMD EPYC).", "CCSD(T) in a triple-zeta basis, and MP2 in that and a quadruple-zeta one, in PySCF, 2 runs (2 atoms): 4 to 6 s each on 4 vCPUs (AMD EPYC)."]}